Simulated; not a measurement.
{"series": "Tl at the Σ5 (310)[001] symmetric tilt boundary of fcc metals", "what_changes": "the host", "about": "These values are gathered from the members' own records, and the series may have further members that aren't given here. A pair of members is compared in the methods that have both. The methods disagree on it if two put it in opposite orders, each by more than any stated margin, and it's otherwise too close to tell if one is within that margin. Signs are counted likewise. A percentage is null where the mean size is within the margin. Agreement between methods doesn't show that they're right.", "quantities": [{"quantity": "segregation energy, in eV: the guest's lowest form at the boundary less its lowest in the bulk, so negative where it's bound", "methods_and_checks": [{"for": ["Ni"], "about": "In our tests on 14 cases in metals, twice the area moved the lowest segregation energy by 0.04 eV on average (6% of the mean size, and at most 0.20 eV), and the change in the work of separation by 0.05 eV on average (5% of the mean size, and at most 0.39 eV). Harder searches on other potentials found a form over 0.05 eV lower, in the bulk or at the boundary, in none of 40 random cases, and on the faces in 1 of 40. This sort missed its lab check, of segregation energies in metals. Differences between guests' enthalpies in one metal were off by 0.43 eV, or 139% of their measured size. The median of three of our higher-energy boundaries stood for a polycrystal. Ours is the lowest site's energy at 0 K, while a measurement is made hot, and averages over many sites."}, {"for": ["Au"], "about": "r²SCAN relaxations, from a learned potential's search, with the other methods as single points on those structures, scaled to their own lattices. They're at 0 K, with one guest in a small periodic cell. In our tests on 14 cases in metals, twice the area moved the lowest segregation energy by 0.04 eV on average (6% of the mean size, and at most 0.20 eV), and the change in the work of separation by 0.05 eV on average (5% of the mean size, and at most 0.39 eV). Harder searches on other potentials found a form over 0.05 eV lower, in the bulk or at the boundary, in none of 40 random cases, and on the faces in 1 of 40. This sort missed its lab check, of segregation energies in metals. Differences between guests' enthalpies in one metal were off by 0.43 eV, or 139% of their measured size. The median of three of our higher-energy boundaries stood for a polycrystal. Ours is the lowest site's energy at 0 K, while a measurement is made hot, and averages over many sites."}], "members": [{"member": "Ni"}, {"member": "Au", "r²SCAN": -0.76, "PBEsol": -0.78, "RPBE": -0.72}]}, {"quantity": "change in the ideal work of separation, in eV for each guest, when the boundary is parted into two free faces, with the guest in its lowest form on or just under either face", "methods_and_checks": [{"for": ["Ni"], "about": "In our tests on 14 cases in metals, twice the area moved the lowest segregation energy by 0.04 eV on average (6% of the mean size, and at most 0.20 eV), and the change in the work of separation by 0.05 eV on average (5% of the mean size, and at most 0.39 eV). Harder searches on other potentials found a form over 0.05 eV lower, in the bulk or at the boundary, in none of 40 random cases, and on the faces in 1 of 40. This sort passed its lab check, of the sign of a guest's effect on cohesion in metals. Most of those measurements are loose, and the size of the change is unchecked."}, {"for": ["Au"], "about": "r²SCAN relaxations, from a learned potential's search, with the other methods as single points on those structures, scaled to their own lattices. They're at 0 K, with one guest in a small periodic cell. In our tests on 14 cases in metals, twice the area moved the lowest segregation energy by 0.04 eV on average (6% of the mean size, and at most 0.20 eV), and the change in the work of separation by 0.05 eV on average (5% of the mean size, and at most 0.39 eV). Harder searches on other potentials found a form over 0.05 eV lower, in the bulk or at the boundary, in none of 40 random cases, and on the faces in 1 of 40. This sort passed its lab check, of the sign of a guest's effect on cohesion in metals. Most of those measurements are loose, and the size of the change is unchecked."}], "members": [{"member": "Ni"}, {"member": "Au", "r²SCAN": -0.67, "PBEsol": -0.64, "RPBE": -0.58}]}]}